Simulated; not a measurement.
{"material": "P6₃/mmc Ti₂GaN(0001) on Fm-3m Li₂S(111)", "family": "metals on semiconductors and insulators", "design": {"substrate": "Li2S", "film": "Ti2GaN", "fit": 1}, "method": "One abrupt interface between two stoichiometric slabs in vacuum, at 0 K, with the film strained to the substrate. Indices are on the axes of each space group's standard setting. Each crystal was relaxed beforehand in r²SCAN+rVV10 in VASP. The learned potential PET-MAD ranked its faces and endings, and with D3 chose the arrangement, and but for magnetic metals and some other magnets set the film's thinning and inner displacements and each slab's far face, which DFT holds as they are. r²SCAN+rVV10 in our DFT code (PAW, 480 eV, dipole correction) relaxed up to 6 Å on each side of the interface, and the same atoms of each slab alone, for up to three pairs of endings. The values are those of the pair with the highest work of separation less the cost of its two cuts, which is the potential's less what the bare slabs gain in DFT. Band edges are those of the unstrained bulk crystals in HSE06, plus any spin–orbit shift from r²SCAN in VASP, lined up by the atoms' potentials in each slab's middle, and followed to the interface along any field there.", "check_against_measurements": {"summary": "The barriers were compared with published measurements on 249 pairs, whatever face was measured and with a pair's two barriers related by its measured gap, and were 0.45 eV off for electrons and 0.53 for holes (root mean square), with the largest misses on wide gaps. Their differences between two substrates under one metal beat predicting none, though for electrons only narrowly without the gaps of over 5 eV, but those between two metals on one substrate didn't: they were 0.44 eV off against 0.38, though 70% of those measured at 0.2 eV or more had the right sign. The works were compared with those of 62 pairs, mostly from liquid drops on ceramics or glass and then raised by 28% (the median by which the solid metals' calculated surface energies exceed their liquids' measured surface tensions), and were 0.76 J/m² too high on average, most of all on nitrides, SiC and diamond, and their differences were worse than predicting none (1.04 against 0.54 J/m²). The dipole is unchecked. Where two metals' barriers were calculated to differ by 0.65 eV or more, the measured difference was typically a third of that, so a ranking of metals is the calculation's, and may not hold in real contacts. The 25 electron barriers that were calculated at 0.6 eV or less, with 1.5 eV or more for holes, were 0.5 eV too low on average. About a fifth of the library was added after this comparison: most of its magnets, ordered alloys and semimetals, every crystal of over 24 atoms, and those with Pr, Nd or a noble gas. Eleven electron barriers with those metals, seven of them Cr's, were then 0.77 eV off, or 0.43 without Cr on BN, which was 2.2 eV too low. Three more were stopped unfinished.", "properties": {"electron barrier": {"bar": "missed, with an error in a change of substrate of 0.63 eV, against a bar of 0.40 and 1.31 for predicting no change", "least_change_taken_as_resolved": "0.65 eV"}, "hole barrier": {"bar": "missed, with an error in a change of substrate of 0.80 eV, against a bar of 0.40 and 1.71 for predicting no change", "least_change_taken_as_resolved": "0.8 eV"}}, "failed": {"a barrier's change between two metals on one substrate": "an error of 0.44 eV, against a bar of 0.40 and 0.38 for predicting no change", "work of separation": "an error in a change of 1.04 J/m², against a bar of 0.45 and 0.54 for predicting no change"}}, "known_limit": "Against measurements of liquid metals on crystals with a gap, this method's works of separation did worse than predicting no change. They are those of ideal, clean faces, and can be many times the measured ones, above all on diamond, SiC and nitrides. Our DFT code often warns that a k-mesh, which is shifted off Γ, lacks the crystal's symmetry. For 107 bulk crystals with that warning, the HSE06 gaps were within 0.1 eV of VASP's. Its effect on the slabs is untested.", "warnings": ["Nothing tests how far the two crystals would react in time, or whether this interface could be grown. Other faces, endings or oxygen contents can give very different values."], "caution": "Some of these results are doubtful; see the notes after them.", "substrate": {"formula": "Li2S", "space_group": "Fm-3m", "lattice_lengths_A": [5.66, 5.66, 5.66], "face": "(111)", "cells_in_the_ending": 1, "outer_planes_before_relaxing": "Li, S at 0.8 Å, Li at 1.6 Å", "on_the_relaxed_bare_face": "each element's outermost atom lies at a depth of 0.0 Å for Li and 0.7 Å for S", "hse06_gap_eV": 4.32, "r2scan_rvv10_gap_without_spin_orbit_coupling_eV": 3.8, "spin_orbit_coupling_included": false, "bare_ionisation_energy_eV": 5.18, "bare_electron_affinity_eV": 0.86}, "film": {"formula": "Ti2GaN", "space_group": "P6_3/mmc", "lattice_lengths_A": [2.993, 2.993, 13.243], "face": "(0001)", "cells_in_the_ending": 1, "outer_planes_before_relaxing": "Ti, N at 1.2 Å, Ti at 2.3 Å", "on_the_relaxed_bare_face": "each element's outermost atom lies at a depth of 0.0 Å for Ti, 1.1 Å for N and 4.4 Å for Ga", "note": "The lattice lengths are the unstrained crystal's, and the bare levels the strained film's.", "bare_work_function_eV": 4.88}, "fit": "7 cells of Ti₂GaN(0001) on 4 of Li₂S(111), with [41-50] along [10-1], in 55.5 Å² and 128 atoms; the film is strained by +1.1% and +1.1% in the plane and −0.5% along its normal", "values": {"electron_barrier_eV": 0.85, "hole_barrier_eV": 3.47, "work_of_separation_J_per_m2": 1.02, "shortest_distance_across_A": 2.51, "interface_dipole_eV": 3.18}, "standard_errors": {}, "definitions": {"electron_barrier_eV": "The substrate's conduction edge less the Fermi level.", "hole_barrier_eV": "The Fermi level less the substrate's valence edge.", "work_of_separation_J_per_m2": "The energy to part the interface into two relaxed slabs, with the film still strained.", "shortest_distance_across_A": "The shortest distance between an atom of the substrate and one of the film.", "interface_dipole_eV": "How far joining raises the film's levels against the substrate's, from where a common vacuum level puts them."}, "search": ["the learned potential PET-MAD, with D3's dispersion, relaxed 32 placings of 2 pairs of endings, and has a work of separation of 1.38 J/m² for this one", "Li₂S ends, before relaxing and in one cell of its face, in Li, S at 0.8 Å, Li at 1.6 Å", "Ti₂GaN ends, before relaxing and in one cell of its face, in Ti, N at 1.2 Å, Ti at 2.3 Å"], "other_endings": ["in the same DFT with Ti₂GaN ending in Ga, Ti at 2.2 Å, which ranks 0.64 J/m² behind: electron barrier 2.01 eV, hole barrier 2.32 eV, dipole +1.35 eV and work of separation 0.38 J/m², with a bare work function of 4.22 eV for Ti₂GaN and Ga–S nearest across (its joined cell's furthest atom, of S, moved 0.34 Å)"], "bonding": "shortest distance across 2.51 Å (Ti–S, the film's atom first); contacts within 1.17 times their covalent radii and 0.7 Å of both atoms' shortest: Ti–S 5.4 per nm² at 2.51–2.53 Å, Ti–Li 16.2 per nm² at 2.89–3.27 Å", "structure": {"cell_A": [[8.004, 0.0, 0.0], [-4.002, 6.932, 0.0], [0.0, 0.0, 46.08]], "symbols": "Li S Li Li S Li Li S Li Li S Li Li S Li Li S Li Li S Li Li S Li Li S Li Li S Li Li S Li Li S Li Li S Li Li S Li Li S Li Li S Li Li S Li Li S Li Li S Li Li S Li Li S Li Li S Li Li S Li Li S Li Ga Ti N Ti Ga Ti N Ti Ga Ti N Ti Ga Ti N Ti Ga Ti N Ti Ga Ti N Ti Ga Ti N Ti Ga Ti N Ti Ga Ti N Ti Ga Ti N Ti Ga Ti N Ti Ga Ti N Ti Ga Ti N Ti Ga Ti N Ti", "substrate_atoms": 72, "positions_from_the_learned_potential_A": [[4.01, 0.0, 7.1], [2.0, 1.16, 7.76], [0.0, 2.31, 8.61], [2.0, 1.15, 10.22], [0.0, 2.31, 11.04], [4.0, -0.0, 11.84], [0.0, 2.31, 13.48], [4.0, -0.0, 14.3], [2.0, 1.16, 15.11], [4.0, -0.0, 16.75], [2.0, 1.16, 17.56], [0.0, 2.31, 18.38], [2.0, 1.16, 20.01], [-0.02, 2.31, 20.89], [0.05, 6.93, 21.64], [0.19, 2.14, 23.31], [4.03, 6.85, 24.05], [2.01, 1.14, 25.28], [2.0, 3.47, 7.1], [0.0, 4.62, 7.76], [-2.0, 5.78, 8.61], [0.0, 4.62, 10.22], [-2.0, 5.78, 11.04], [2.0, 3.47, 11.84], [-2.0, 5.78, 13.48], [2.0, 3.47, 14.3], [-0.0, 4.62, 15.11], [2.0, 3.47, 16.75], [0.0, 4.62, 17.56], [-2.0, 5.78, 18.38], [0.0, 4.62, 20.01], [-1.99, 5.76, 20.88], [1.98, 3.51, 21.64], [-1.94, 6.03, 23.31], [-1.92, 3.44, 26.22], [0.44, 4.91, 25.4], [0.0, 0.0, 7.1], [6.01, 1.16, 7.76], [4.01, 2.31, 8.61], [6.0, 1.15, 10.22], [4.0, 2.31, 11.04], [4.0, 6.93, 11.84], [4.0, 2.31, 13.48], [8.0, -0.0, 14.3], [6.0, 1.16, 15.11], [8.0, -0.0, 16.75], [6.0, 1.16, 17.56], [4.0, 2.31, 18.38], [6.0, 1.16, 20.01], [4.0, 2.33, 20.88], [3.98, 6.89, 21.64], [3.74, 2.22, 23.3], [4.07, 0.05, 24.08], [6.09, 0.66, 25.4], [-2.0, 3.47, 7.1], [4.01, 4.62, 7.76], [2.0, 5.78, 8.61], [4.0, 4.62, 10.22], [2.0, 5.78, 11.04], [6.0, 3.47, 11.84], [2.0, 5.78, 13.48], [6.0, 3.47, 14.3], [4.0, 4.62, 15.11], [6.0, 3.47, 16.75], [4.0, 4.62, 17.56], [2.0, 5.78, 18.38], [4.0, 4.62, 20.01], [2.0, 5.78, 20.8], [6.0, 3.47, 21.32], [2.0, 5.77, 23.22], [1.94, 3.48, 24.06], [3.55, 4.83, 25.4], [-1.92, 3.43, 38.98], [4.36, 3.76, 36.83], [-2.5, 5.08, 35.69], [-1.93, 3.43, 34.55], [4.36, 3.76, 32.42], [-1.94, 3.43, 30.29], [-2.52, 5.1, 29.14], [4.37, 3.76, 28.05], [3.22, 2.44, 38.98], [1.5, 2.77, 36.83], [2.64, 4.09, 35.69], [3.21, 2.44, 34.55], [1.5, 2.77, 32.42], [3.22, 2.44, 30.28], [2.64, 4.08, 29.19], [1.54, 2.77, 28.03], [5.51, 0.46, 38.98], [3.79, 0.79, 36.83], [4.93, 2.11, 35.69], [5.5, 0.46, 34.55], [3.78, 0.79, 32.42], [5.5, 0.47, 30.29], [4.92, 2.1, 29.14], [3.76, 0.75, 28.02], [0.36, 1.45, 38.98], [6.65, 1.78, 36.83], [-0.22, 3.1, 35.69], [0.35, 1.45, 34.55], [6.64, 1.78, 32.42], [0.35, 1.46, 30.28], [-0.2, 3.1, 29.14], [6.63, 1.8, 28.05], [-1.35, 6.4, 38.98], [-3.07, 6.73, 36.83], [2.07, 1.12, 35.69], [-1.36, 6.4, 34.55], [-3.08, 6.73, 32.42], [-1.37, 6.4, 30.28], [2.07, 1.12, 29.18], [-3.1, 6.77, 28.03], [0.93, 4.42, 38.98], [-0.79, 4.75, 36.83], [0.35, 6.07, 35.69], [0.92, 4.42, 34.55], [-0.79, 4.75, 32.42], [0.92, 4.42, 30.29], [0.34, 6.08, 29.19], [-0.8, 4.74, 28.06], [3.79, 5.41, 38.98], [2.07, 5.74, 36.83], [7.21, 0.13, 35.69], [3.78, 5.41, 34.55], [2.07, 5.74, 32.42], [3.79, 5.41, 30.29], [7.22, 0.14, 29.19], [2.07, 5.74, 28.09]], "relaxed_positions_A": [[4.01, 0.0, 7.1], [2.0, 1.16, 7.76], [0.0, 2.31, 8.61], [2.0, 1.15, 10.22], [0.0, 2.31, 11.04], [4.0, 0.0, 11.84], [0.0, 2.31, 13.48], [4.0, 0.0, 14.3], [2.0, 1.16, 15.11], [4.0, 0.0, 16.75], [2.0, 1.16, 17.56], [0.0, 2.31, 18.38], [2.0, 1.16, 20.01], [-0.02, 2.31, 20.87], [0.06, 6.92, 21.67], [0.22, 2.14, 23.37], [4.01, 6.86, 24.08], [2.02, 1.14, 25.34], [2.0, 3.47, 7.1], [0.0, 4.62, 7.76], [-2.0, 5.78, 8.61], [0.0, 4.62, 10.22], [-2.0, 5.78, 11.04], [2.0, 3.47, 11.84], [-2.0, 5.78, 13.48], [2.0, 3.47, 14.3], [0.0, 4.62, 15.11], [2.0, 3.47, 16.75], [0.0, 4.62, 17.56], [-2.0, 5.78, 18.38], [0.0, 4.62, 20.01], [-1.99, 5.76, 20.86], [1.98, 3.52, 21.68], [-1.95, 6.04, 23.36], [-1.95, 3.44, 26.24], [0.39, 4.86, 25.43], [0.0, 0.0, 7.1], [6.01, 1.16, 7.76], [4.01, 2.31, 8.61], [6.0, 1.15, 10.22], [4.0, 2.31, 11.04], [4.0, 6.93, 11.84], [4.0, 2.31, 13.48], [8.0, 0.0, 14.3], [6.0, 1.16, 15.11], [8.0, 0.0, 16.75], [6.0, 1.16, 17.56], [4.0, 2.31, 18.38], [6.0, 1.16, 20.01], [4.01, 2.33, 20.86], [3.97, 6.89, 21.68], [3.76, 2.2, 23.35], [4.07, 0.02, 24.08], [6.04, 0.7, 25.42], [-2.0, 3.47, 7.1], [4.01, 4.62, 7.76], [2.0, 5.78, 8.61], [4.0, 4.62, 10.22], [2.0, 5.78, 11.04], [6.0, 3.47, 11.84], [2.0, 5.78, 13.48], [6.0, 3.47, 14.3], [4.0, 4.62, 15.11], [6.0, 3.47, 16.75], [4.0, 4.62, 17.56], [2.0, 5.78, 18.38], [4.0, 4.62, 20.01], [2.0, 5.78, 20.78], [6.0, 3.47, 21.38], [2.01, 5.77, 23.26], [1.96, 3.49, 24.08], [3.61, 4.81, 25.43], [-1.93, 3.44, 39.0], [4.35, 3.77, 36.86], [-2.51, 5.09, 35.72], [-1.94, 3.44, 34.57], [4.35, 3.78, 32.45], [-1.95, 3.44, 30.3], [-2.52, 5.09, 29.13], [4.35, 3.76, 28.04], [3.21, 2.45, 39.0], [1.49, 2.78, 36.86], [2.63, 4.1, 35.72], [3.2, 2.45, 34.57], [1.49, 2.79, 32.45], [3.21, 2.44, 30.3], [2.62, 4.09, 29.18], [1.54, 2.77, 28.04], [5.5, 0.47, 39.0], [3.78, 0.8, 36.86], [4.92, 2.12, 35.72], [5.49, 0.47, 34.57], [3.78, 0.81, 32.45], [5.48, 0.48, 30.3], [4.92, 2.11, 29.13], [3.77, 0.75, 28.03], [0.35, 1.46, 39.0], [6.64, 1.79, 36.86], [-0.23, 3.11, 35.72], [0.34, 1.46, 34.57], [6.63, 1.8, 32.45], [0.34, 1.47, 30.3], [-0.22, 3.12, 29.13], [6.65, 1.79, 28.05], [-1.36, 6.42, 39.0], [-3.08, 6.74, 36.86], [2.06, 1.13, 35.72], [-1.37, 6.41, 34.57], [-3.08, 6.75, 32.45], [-1.38, 6.4, 30.3], [2.06, 1.13, 29.17], [-3.1, 6.77, 28.03], [0.93, 4.43, 39.0], [-0.8, 4.76, 36.86], [0.35, 6.08, 35.72], [0.92, 4.43, 34.57], [-0.8, 4.77, 32.45], [0.91, 4.42, 30.3], [0.35, 6.09, 29.18], [-0.79, 4.76, 28.06], [3.78, 5.42, 39.0], [2.06, 5.75, 36.86], [7.21, 0.14, 35.72], [3.78, 5.42, 34.57], [2.06, 5.76, 32.45], [3.78, 5.41, 30.3], [7.21, 0.13, 29.18], [2.07, 5.75, 28.09]], "largest_force_eV_per_A": 0.052}, "notes_on_the_results": {"warnings": ["The joined cell has rearranged, moving an atom of S in Li₂S by 2.1 Å, and another search could end elsewhere.", "The crystals have begun to react or mix, and the values include that. These atoms have lost at least half of their shortest bonds to their own crystal, and are bonded to the other: 1 S of Li₂S (from Li to Ti)."]}, "run_times": ["structure search with the learned potential PET-MAD and D3 (128 atoms): 144 s on 16 vCPUs (Intel Xeon).", "r²SCAN+rVV10 potentials and edges of a bulk crystal in our DFT code (3 atoms): 6 s on 16 vCPUs (AMD EPYC).", "HSE06 band edges of a bulk crystal in our DFT code (3 atoms): 5 s on 16 vCPUs (AMD EPYC).", "r²SCAN+rVV10 relaxation of a slab in our DFT code, 5 runs (56 to 128 atoms): 33 to 264 s each on 16 vCPUs (Intel Xeon).", "r²SCAN+rVV10 single point of a slab in our DFT code, 5 runs (56 to 128 atoms): 51 to 478 s each on 16 vCPUs (AMD EPYC, Intel Xeon)."]}